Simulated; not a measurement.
{"material": "P6₃/mmc NiAs(10-10) on Pnma CaMnO₃(100)", "family": "metals on semiconductors and insulators", "design": {"substrate": "CaMnO3", "film": "NiAs", "fit": 1}, "method": "One abrupt interface between two stoichiometric slabs in vacuum, at 0 K, with the film strained to the substrate. Indices are on the axes of each space group's standard setting. Each crystal was relaxed beforehand in r²SCAN+rVV10 in VASP. The learned potential PET-MAD ranked its faces and endings, and with D3 chose the arrangement, and but for magnetic metals and some other magnets set the film's thinning and inner displacements and each slab's far face, which DFT holds as they are. r²SCAN+rVV10 in our DFT code (PAW, 480 eV, dipole correction) relaxed up to 6 Å on each side of the interface, and the same atoms of each slab alone, for up to three pairs of endings. The values are those of the pair with the highest work of separation less the cost of its two cuts, which is the potential's less what the bare slabs gain in DFT. Band edges are those of the unstrained bulk crystals in HSE06, plus any spin–orbit shift from r²SCAN in VASP, lined up by the atoms' potentials in each slab's middle, and followed to the interface along any field there.", "check_against_measurements": {"summary": "The barriers were compared with published measurements on 249 pairs, whatever face was measured and with a pair's two barriers related by its measured gap, and were 0.45 eV off for electrons and 0.53 for holes (root mean square), with the largest misses on wide gaps. Their differences between two substrates under one metal beat predicting none, though for electrons only narrowly without the gaps of over 5 eV, but those between two metals on one substrate didn't: they were 0.44 eV off against 0.38, though 70% of those measured at 0.2 eV or more had the right sign. The works were compared with those of 62 pairs, mostly from liquid drops on ceramics or glass and then raised by 28% (the median by which the solid metals' calculated surface energies exceed their liquids' measured surface tensions), and were 0.76 J/m² too high on average, most of all on nitrides, SiC and diamond, and their differences were worse than predicting none (1.04 against 0.54 J/m²). The dipole is unchecked. Where two metals' barriers were calculated to differ by 0.65 eV or more, the measured difference was typically a third of that, so a ranking of metals is the calculation's, and may not hold in real contacts. The 25 electron barriers that were calculated at 0.6 eV or less, with 1.5 eV or more for holes, were 0.5 eV too low on average. About a fifth of the library was added after this comparison: most of its magnets, ordered alloys and semimetals, every crystal of over 24 atoms, and those with Pr, Nd or a noble gas. Eleven electron barriers with those metals, seven of them Cr's, were then 0.77 eV off, or 0.43 without Cr on BN, which was 2.2 eV too low. Three more were stopped unfinished.", "properties": {"electron barrier": {"bar": "missed, with an error in a change of substrate of 0.63 eV, against a bar of 0.40 and 1.31 for predicting no change", "least_change_taken_as_resolved": "0.65 eV"}, "hole barrier": {"bar": "missed, with an error in a change of substrate of 0.80 eV, against a bar of 0.40 and 1.71 for predicting no change", "least_change_taken_as_resolved": "0.8 eV"}}, "failed": {"a barrier's change between two metals on one substrate": "an error of 0.44 eV, against a bar of 0.40 and 0.38 for predicting no change", "work of separation": "an error in a change of 1.04 J/m², against a bar of 0.45 and 0.54 for predicting no change"}}, "known_limit": "Against measurements of liquid metals on crystals with a gap, this method's works of separation did worse than predicting no change. They are those of ideal, clean faces, and can be many times the measured ones, above all on diamond, SiC and nitrides.", "warnings": ["Real CaMnO₃ has another antiferromagnetic order than this one.", "HSE06 can miss a magnet's gap by over 1 eV. It makes those of iron(III)'s and chromium(III)'s oxides too wide, and those of manganese(II)'s compounds too narrow.", "Nothing tests how far the two crystals would react in time, or whether this interface could be grown. Other faces, endings or oxygen contents can give very different values."], "caution": "Some of these results are doubtful; see the notes after them.", "substrate": {"formula": "CaMnO3", "space_group": "Pnma", "lattice_lengths_A": [5.281, 7.41, 5.243], "face": "(100)", "cells_in_the_ending": 1, "outer_planes_before_relaxing": "O₂, CaMn₂O₂ at 1.1 Å, Ca at 1.3 Å, O₂ at 2.2 Å", "on_the_relaxed_bare_face": "each element's outermost atom lies at a depth of 0.0 Å for O, 0.8 Å for Ca and 1.0 Å for Mn", "space_group_note": "The group is that without the spins. The cell was relaxed in a magnetic order of lower symmetry.", "hse06_gap_eV": 1.91, "r2scan_rvv10_gap_without_spin_orbit_coupling_eV": 1.12, "spin_orbit_coupling_included": false, "bare_ionisation_energy_eV": 7.63, "bare_electron_affinity_eV": 5.72}, "film": {"formula": "NiAs", "space_group": "P6_3/mmc", "lattice_lengths_A": [3.593, 3.593, 4.999], "face": "(10-10)", "cells_in_the_ending": 1, "outer_planes_before_relaxing": "As, Ni₂ at 1.0 Å, As at 2.1 Å", "on_the_relaxed_bare_face": "each element's outermost atom lies at a depth of 0.0 Å for As and 1.0 Å for Ni", "note": "The lattice lengths are the unstrained crystal's, and the bare levels the strained film's.", "bare_work_function_eV": 5.09}, "fit": "2 cells of NiAs(10-10) on 1 of CaMnO₃(100), with [0001] along [001], in 38.9 Å² and 122 atoms; the film is strained by +4.9% and +3.1% in the plane and −3.8% along its normal", "values": {"electron_barrier_eV": -0.28, "hole_barrier_eV": 2.19, "work_of_separation_J_per_m2": 1.5, "shortest_distance_across_A": 1.82, "interface_dipole_eV": -0.35}, "standard_errors": {"electron_barrier_eV": 0.28, "hole_barrier_eV": 0.28, "interface_dipole_eV": 0.28}, "definitions": {"electron_barrier_eV": "The substrate's conduction edge less the Fermi level.", "hole_barrier_eV": "The Fermi level less the substrate's valence edge.", "work_of_separation_J_per_m2": "The energy to part the interface into two relaxed slabs, with the film still strained.", "shortest_distance_across_A": "The shortest distance between an atom of the substrate and one of the film.", "interface_dipole_eV": "How far joining raises the film's levels against the substrate's, from where a common vacuum level puts them.", "standard_errors": "Rough allowances for tied endings, a field in a slab, charge in r²SCAN's bands or a semimetal's gap on the k-mesh. They aren't statistical, and leave out the method's own error."}, "search": ["the learned potential PET-MAD, with D3's dispersion, relaxed 32 placings, and has a work of separation of 0.94 J/m² for this one", "CaMnO₃ ends, before relaxing and in one cell of its face, in O₂, CaMn₂O₂ at 1.1 Å, Ca at 1.3 Å, O₂ at 2.2 Å", "NiAs ends, before relaxing and in one cell of its face, in As, Ni₂ at 1.0 Å, As at 2.1 Å", "the potential has no spin, and was given Ge in place of Mn"], "other_endings": [], "bonding": "shortest distance across 1.82 Å (As–O, the film's atom first); contacts within 1.17 times their covalent radii and 0.7 Å of both atoms' shortest: As–O 2.6 per nm² at 1.82 Å, Ni–O 5.1 per nm² at 1.92 Å, As–Ca 2.6 per nm² at 3.17 Å", "magnetism": ["bulk CaMnO₃ is antiferromagnetic, with 2.7 µB on Mn, which came lowest from 4 collinear starts in VASP's r²SCAN before it was relaxed, by 2 meV for each magnetic atom; longer and non-collinear orders weren't tried, and the real crystal's may differ", "in our DFT code's spheres, which differ from VASP's, its magnetic atoms nearest the interface have 3.0 µB on Mn, against 2.2 µB on Mn at the bare face; inside the slab they have 2.4 to 2.5 µB on Mn", "CaMnO₃'s cells are counted as magnetic ones, and its slab's moments needn't cancel", "with spins started as in the bulk, the joined cell has 0.0 µB, and its parts 0.0"], "moments_of_the_structures_atoms_bohr_magnetons": [-0.08, 0.08, 0.0, 0.0, 2.27, -2.27, -0.0, -0.0, -0.03, 0.03, -0.02, 0.02, -0.0, 0.0, 2.46, -2.46, -0.0, 0.0, -0.04, 0.04, -0.05, 0.05, 0.0, -0.0, 2.44, -2.44, -0.0, 0.0, -0.05, 0.05, -0.04, 0.04, 0.0, -0.0, 2.44, -2.44, -0.0, -0.0, -0.04, 0.04, -0.05, 0.05, 0.0, 0.0, 2.44, -2.44, 0.0, -0.0, -0.04, 0.04, -0.05, 0.05, 0.0, 0.0, 2.45, -2.45, 0.0, -0.0, -0.05, 0.05, -0.05, 0.05, -0.0, -0.0, 2.46, -2.46, 0.0, -0.0, -0.05, 0.05, -0.06, 0.06, 0.0, -0.0, 2.53, -2.53, -0.0, -0.0, -0.09, 0.09, -0.04, 0.04, -0.0, -0.0, 2.96, -2.95, 0.0, 0.0, 0.0, -0.0, -0.0, -0.0, -0.0, 0.0, -0.0, 0.01, -0.01, -0.0, -0.0, -0.0, -0.0, -0.01, -0.0, -0.11, -0.01, 0.0, 0.0, -0.0, -0.0, -0.0, -0.0, -0.01, 0.01, -0.0, 0.0, -0.0, -0.0, 0.01, -0.0, 0.1, 0.01, 0.0], "structure": {"cell_A": [[5.243, 0.0, 0.0], [0.0, 7.41, 0.0], [0.0, 0.0, 50.4]], "symbols": "O O Ca O Mn Mn O Ca O O O O Ca O Mn Mn O Ca O O O O Ca O Mn Mn O Ca O O O O Ca O Mn Mn O Ca O O O O Ca O Mn Mn O Ca O O O O Ca O Mn Mn O Ca O O O O Ca O Mn Mn O Ca O O O O Ca O Mn Mn O Ca O O O O Ca O Mn Mn O Ca O O As Ni Ni As As Ni Ni As As Ni Ni As As Ni Ni As As Ni Ni As As Ni Ni As As Ni Ni As As Ni Ni As", "substrate_atoms": 90, "positions_from_the_learned_potential_A": [[3.85, 3.59, 7.6], [3.85, 0.11, 7.61], [2.81, 5.56, 8.23], [0.49, 1.85, 8.58], [5.18, 0.06, 8.75], [5.18, 3.64, 8.75], [5.15, 5.56, 8.66], [2.75, 1.85, 8.64], [1.61, 3.95, 9.62], [1.61, 7.17, 9.62], [4.22, 3.47, 10.29], [4.22, 0.24, 10.29], [0.08, 5.56, 11.08], [2.29, 1.85, 11.18], [2.63, 0.01, 11.25], [2.63, 3.69, 11.26], [2.97, 5.56, 11.32], [0.0, 1.85, 11.55], [1.12, 3.95, 12.38], [1.12, 7.17, 12.38], [3.73, 3.45, 12.83], [3.73, 0.25, 12.83], [2.58, 5.56, 13.72], [0.35, 1.85, 13.87], [0.0, 0.0, 13.93], [0.0, 3.7, 13.93], [4.89, 5.56, 13.98], [2.66, 1.85, 14.14], [1.52, 3.97, 15.04], [1.52, 7.15, 15.04], [4.14, 3.44, 15.46], [4.14, 0.26, 15.46], [0.04, 5.56, 16.36], [2.27, 1.85, 16.51], [2.62, 0.0, 16.57], [2.62, 3.7, 16.57], [2.97, 5.56, 16.62], [5.2, 1.85, 16.78], [1.1, 3.97, 17.68], [1.1, 7.15, 17.68], [3.72, 3.44, 18.1], [3.72, 0.26, 18.1], [2.58, 5.56, 19.0], [0.35, 1.85, 19.16], [0.0, 0.0, 19.21], [0.0, 3.7, 19.21], [4.89, 5.56, 19.26], [2.66, 1.85, 19.42], [1.52, 3.97, 20.32], [1.52, 7.15, 20.32], [4.14, 3.44, 20.74], [4.14, 0.26, 20.74], [0.04, 5.56, 21.64], [2.27, 1.85, 21.8], [2.62, 0.0, 21.85], [2.62, 3.7, 21.85], [2.97, 5.56, 21.9], [5.2, 1.85, 22.06], [1.1, 3.97, 22.96], [1.1, 7.15, 22.96], [3.72, 3.44, 23.38], [3.72, 0.26, 23.38], [2.58, 5.56, 24.28], [0.35, 1.85, 24.44], [0.0, 0.0, 24.49], [0.0, 3.7, 24.49], [4.89, 5.56, 24.54], [2.66, 1.85, 24.7], [1.51, 3.94, 25.62], [1.51, 7.17, 25.62], [4.13, 3.49, 26.06], [4.13, 0.22, 26.06], [0.01, 5.56, 26.89], [2.33, 1.85, 27.08], [2.61, 7.4, 27.16], [2.61, 3.72, 27.16], [2.94, 5.56, 27.26], [0.03, 1.85, 27.18], [1.04, 3.94, 28.17], [1.04, 7.17, 28.17], [3.54, 3.47, 28.88], [3.54, 0.23, 28.88], [2.44, 5.56, 29.76], [0.2, 1.85, 29.5], [5.21, 7.38, 29.61], [5.21, 3.73, 29.61], [4.79, 5.56, 29.58], [2.36, 1.85, 30.17], [1.16, 3.83, 30.94], [1.16, 7.29, 30.94], [2.08, 7.41, 42.8], [0.83, 1.84, 41.8], [3.33, 1.85, 41.8], [4.7, 3.7, 41.15], [2.08, 1.85, 39.85], [0.76, 3.7, 38.99], [3.41, 3.71, 38.99], [4.71, 1.85, 38.04], [2.08, 7.41, 36.97], [0.76, 1.85, 36.09], [3.36, 1.85, 35.88], [4.86, 3.71, 35.1], [1.78, 1.85, 33.92], [0.51, 7.34, 32.89], [3.23, 0.04, 33.53], [4.26, 1.85, 32.38], [2.08, 3.7, 42.8], [0.83, 5.55, 41.8], [3.33, 5.56, 41.8], [4.7, 7.41, 41.15], [2.08, 5.56, 39.85], [0.76, 7.41, 38.99], [3.41, 0.0, 38.99], [4.71, 5.55, 38.04], [2.08, 3.7, 36.97], [0.77, 5.56, 36.1], [3.37, 5.56, 35.92], [4.86, 7.4, 35.1], [1.84, 5.56, 33.93], [0.51, 3.78, 32.89], [3.23, 3.66, 33.53], [4.1, 5.56, 32.36]], "relaxed_positions_A": [[3.85, 3.59, 7.6], [3.85, 0.11, 7.61], [2.81, 5.56, 8.23], [0.49, 1.85, 8.58], [5.18, 0.06, 8.75], [5.18, 3.64, 8.75], [5.15, 5.56, 8.66], [2.75, 1.85, 8.64], [1.61, 3.95, 9.62], [1.61, 7.17, 9.62], [4.22, 3.47, 10.29], [4.22, 0.24, 10.29], [0.08, 5.56, 11.08], [2.29, 1.85, 11.18], [2.63, 0.01, 11.25], [2.63, 3.69, 11.26], [2.97, 5.56, 11.32], [0.0, 1.85, 11.55], [1.12, 3.95, 12.38], [1.12, 7.17, 12.38], [3.73, 3.45, 12.83], [3.73, 0.25, 12.83], [2.58, 5.56, 13.72], [0.35, 1.85, 13.87], [0.0, 0.0, 13.93], [0.0, 3.7, 13.93], [4.89, 5.56, 13.98], [2.66, 1.85, 14.14], [1.52, 3.97, 15.04], [1.52, 7.15, 15.04], [4.14, 3.44, 15.46], [4.14, 0.26, 15.46], [0.04, 5.56, 16.36], [2.27, 1.85, 16.51], [2.62, 0.0, 16.57], [2.62, 3.7, 16.57], [2.97, 5.56, 16.62], [5.2, 1.85, 16.78], [1.1, 3.97, 17.68], [1.1, 7.15, 17.68], [3.72, 3.44, 18.1], [3.72, 0.26, 18.1], [2.58, 5.56, 19.0], [0.35, 1.85, 19.16], [0.0, 0.0, 19.21], [0.0, 3.7, 19.21], [4.89, 5.56, 19.26], [2.66, 1.85, 19.42], [1.52, 3.97, 20.32], [1.52, 7.15, 20.32], [4.14, 3.44, 20.74], [4.14, 0.26, 20.74], [0.04, 5.56, 21.64], [2.27, 1.85, 21.8], [2.62, 0.0, 21.85], [2.62, 3.7, 21.85], [2.97, 5.56, 21.9], [5.2, 1.85, 22.06], [1.1, 3.97, 22.96], [1.1, 7.15, 22.96], [3.72, 3.44, 23.38], [3.72, 0.26, 23.38], [2.58, 5.56, 24.28], [0.35, 1.85, 24.44], [0.0, 0.0, 24.49], [0.0, 3.7, 24.49], [4.89, 5.56, 24.54], [2.66, 1.85, 24.7], [1.53, 3.94, 25.59], [1.53, 7.18, 25.59], [4.15, 3.45, 26.02], [4.15, 0.25, 26.02], [0.02, 5.56, 26.84], [2.32, 1.85, 27.21], [2.6, 7.37, 27.14], [2.6, 3.75, 27.14], [2.96, 5.56, 27.12], [-0.02, 1.85, 27.23], [1.09, 4.04, 28.23], [1.09, 7.08, 28.23], [3.62, 3.63, 28.79], [3.62, 0.08, 28.79], [2.43, 5.56, 29.58], [0.17, 1.85, 29.55], [5.21, 7.43, 29.79], [5.21, 3.68, 29.79], [4.68, 5.56, 30.43], [2.45, 1.85, 29.74], [1.44, 3.78, 30.92], [1.44, 7.34, 30.92], [2.39, 7.41, 42.69], [1.14, 1.85, 41.69], [3.64, 1.86, 41.69], [5.01, 3.71, 41.04], [2.39, 1.86, 39.74], [1.07, 3.71, 38.88], [3.72, 3.71, 38.88], [5.01, 1.86, 37.93], [2.39, 7.41, 36.85], [1.1, 1.85, 35.98], [3.7, 1.86, 35.82], [5.17, 3.7, 34.97], [2.24, 1.85, 33.78], [0.88, 7.43, 32.76], [3.59, -0.01, 33.28], [4.48, 1.86, 32.17], [2.39, 3.71, 42.69], [1.14, 5.55, 41.69], [3.64, 5.56, 41.69], [5.01, 7.41, 41.04], [2.39, 5.56, 39.74], [1.07, 7.41, 38.88], [3.72, 0.01, 38.88], [5.01, 5.56, 37.93], [2.39, 3.71, 36.85], [1.1, 5.56, 35.99], [3.72, 5.56, 35.74], [5.17, 7.42, 34.97], [2.2, 5.56, 33.82], [0.88, 3.69, 32.76], [3.59, 3.72, 33.29], [4.68, 5.56, 32.25]], "largest_force_eV_per_A": 0.052}, "notes_on_the_results": {"warnings": ["The Fermi level has reached r²SCAN's own conduction band, whose carriers hold it back, so the barriers are less sure. The edges are read just behind the relaxed atoms.", "A negative barrier's size isn't reliable, since the edges were corrected after the charge had settled, and the k-mesh misses the band's extremum. It means that there is little or no barrier, and that the other is about the gap."]}, "run_times": ["structure search with the learned potential PET-MAD and D3 (122 atoms): 267 s on 16 vCPUs (AMD EPYC).", "r²SCAN+rVV10 potentials and edges of a bulk crystal in our DFT code (20 atoms): 11 s on 16 vCPUs (AMD EPYC).", "HSE06 band edges of a bulk crystal in our DFT code (20 atoms): 27 s on 16 vCPUs (AMD EPYC).", "r²SCAN+rVV10 relaxation of a slab in our DFT code, 3 runs (32 to 122 atoms): 63 to 2,504 s each on 16 vCPUs (AMD EPYC, Intel Xeon).", "r²SCAN+rVV10 single point of a slab in our DFT code (122 atoms): 257 s on 60 vCPUs (Intel Xeon).", "r²SCAN+rVV10 single point of a slab in our DFT code, 2 runs (32 to 90 atoms): 28 to 221 s each on 16 vCPUs (AMD EPYC)."]}